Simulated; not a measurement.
{"subject": "a clean grain boundary", "material": "Si (diamond)", "boundary": "Σ25 (710)[001] symmetric tilt boundary", "method": "Plane-wave PAW DFT in our DFT code, at 0 K, without vibrations or spin–orbit coupling. The cell is a periodic bicrystal of 164 atoms, with two equivalent boundaries about 16 Å apart. r²SCAN relaxed its atoms (to 0.01 eV/Å, from a shaken start in place of the program's test for saddles) and its third vector, with the other two held at r²SCAN's bulk lattice. The boundary's energy is the bicrystal's excess over the perfect crystal, on the same k-points in the plane. The work of separation is the energy to part one boundary into two faces in the same repeat, so it has no plastic work and no larger reconstruction. The faces are as the cut leaves them, and may keep part of the boundary. r²SCAN relaxed the faces on a coarser mesh, and their energy is on the bicrystal's. The values in HSE06 and PBEsol are single points on r²SCAN's structures, scaled evenly to each method's own bulk volume. The bicrystal's mesh has 4 k-points (3 in HSE06), a Gaussian smearing of 0.01 eV is extrapolated to none, and the smooth cutoff's middle is 450 eV in r²SCAN, 300 eV in HSE06 and 450 eV in PBEsol. The search for lower electronic states was on for these energies.", "search": "Potentials only proposed the structures. 5,223 trials, many with annealing, varied the grains' slide and the boundary's number of atoms, in one coincidence cell alone. Most ran on Tersoff's and Kumagai's potentials for silicon, scaled to this lattice, and the learned potential PET-MAD ranked the best. The first two searches, which were independent, ended on the same energy. r²SCAN relaxed 3 candidates, and this is the lowest that ended soundly, or the simplest within 0.003 J/m² plus 0.7% of it. The cut is the weakest that the potential found among 108 flat and wavy ones.", "lab_check": "Our energies of semiconductors' boundaries have no lab check, as we found no usable measurement in Si or Ge.", "our_tests": "These are of samples from all our crystals. Of 62 boundaries searched again, about three times as long and from other seeds, 4 fell by 3 to 5% in energy and no other by over 1%. In 30, grains 1.7 times as thick changed the energy by 1.3% on average (at most 6.5%), and the excess volume by 0.03 Å (10% of its mean). Relaxing 13 again, with no symmetry and the program's own tolerances and test for saddles, left 12 within 0.5%, while one grain of the other transformed. On six, VASP's r²SCAN was within 3% of our DFT code's in the work of separation, and in the energy within 4%, or 0.003 J/m² for a twin of 0.02.", "doubts": ["Its work of separation is an upper bound, as a larger repeat or a further search may find a weaker cut.", "Some of these results are doubtful; see the notes after them."], "geometry": {"relation": "The upper grain is the lower one turned by 180° about the boundary's normal.", "disorientation_deg": 16.3, "lower_grain's_directions": {"x": "[001]", "y": "[1-70]"}, "r²SCAN_lattice_constants_A": [5.444, 5.444, 5.444], "in_series": ["symmetric tilt about [001], at 16.3° (the tilt angle, which is 0° on (100))"]}, "boundary_energy_J_m2": {"r²SCAN": 0.747, "HSE06": 0.738, "PBEsol": 0.632}, "work_of_separation_J_m2": {"r²SCAN": 2.37, "HSE06": 2.37, "PBEsol": 2.29}, "agreement": "The methods agree on the sign of the boundary's energy, and span 15% of r²SCAN's value. The methods agree on the sign of the work of separation, and span 3% of r²SCAN's value.", "r²SCAN_plain_faces": {"about": "r²SCAN relaxed the perfect crystal's slab, 14 Å thick or more and in its smallest repeat, at the flat cut on this plane that the potential found weakest. Where the grains' planes differ, it's the mean of their two slabs. The work to those faces is the work of that cleaving less the boundary's energy.", "work_of_cleaving_the_perfect_crystal_J_m2": 3.11, "work_of_separation_to_those_faces_J_m2": 2.36}, "r²SCAN_form": {"about": "A bond joins atoms within 2.95 Å. An atom is disturbed if its nearest shells, of twelve or more atoms, lie, as a root mean square, over a tenth of the shortest bond from their places in either grain. A hole's radius is the distance from its middle to the nearest nucleus. Counts are for one boundary.", "excess_volume_A3_per_A2": 0.27, "repeat_in_coincidence_cells": 1, "repeat's_area_A2": 104.8, "the_boundary's_plane_is": "no mirror or glide plane", "disturbed_atoms_per_nm2": 42.0, "net_bonds_missing_per_nm2": 0.0, "bonds_cut_in_separation_per_nm2": 9.5, "shortest_distances_A": {"bicrystal": {"Si–Si": 2.3}, "bulk": {"Si–Si": 2.36}}, "roomiest_hole's_radius_A": {"bicrystal": 2.76, "bulk": 2.36}}, "r²SCAN_sites": {"about": "The 12 most disturbed of the boundary's unlike sites, and then the bulk's.", "columns": ["element", "height_over_the_boundary_A", "in_each_repeat", "bonds", "shortest_bond_A", "mean_bond_A", "voronoi_volume_A3"], "rows": [["Si", 0.69, 2, 4, 2.33, 2.38, 21.1], ["Si", -1.43, 2, 4, 2.33, 2.39, 21.1], ["Si", 0.74, 2, 4, 2.39, 2.43, 22.7], ["Si", -0.5, 2, 4, 2.38, 2.43, 22.3], ["Si", 0.31, 2, 4, 2.32, 2.39, 20.1], ["Si", -1.41, 2, 4, 2.32, 2.36, 20.7], ["Si", -1.37, 2, 4, 2.4, 2.43, 23.4], ["Si", 1.24, 2, 4, 2.34, 2.38, 21.5], ["Si", -2.64, 2, 4, 2.32, 2.34, 20.2], ["Si", 1.97, 2, 4, 2.36, 2.39, 21.7], ["Si", 1.76, 2, 4, 2.32, 2.34, 20.4], ["Si", -2.24, 2, 4, 2.3, 2.35, 19.4], ["Si", "bulk", null, 4, 2.36, 2.36, 20.2]]}, "band_edges_eV": {"about": "The bicrystal's levels are of its sampled k-points alone, which can miss their extremes by tenths of an eV, and a level within about 0.05 eV of an edge can't be told from it. The grains' edges are the perfect crystal's, aligned by the potentials at the atoms in their middles, and where the grains differ, the edge nearer to midgap is taken, and their offset alone narrows the cell's gap. A level beyond its edge, or a gap wider than the crystal's, comes from that sampling or the thin grains, and means only that no level was found in the gap there.", "r²SCAN": {"gap": 1.04, "the_perfect_crystal's_gap": 0.78, "highest_filled_level_over_the_valence_edge": -0.22, "lowest_empty_level_over_the_conduction_edge": 0.04}, "HSE06": {"gap": 1.4, "the_perfect_crystal's_gap": 1.14, "highest_filled_level_over_the_valence_edge": -0.22, "lowest_empty_level_over_the_conduction_edge": 0.05}, "PBEsol": {"gap": 0.77, "the_perfect_crystal's_gap": 0.47, "highest_filled_level_over_the_valence_edge": -0.23, "lowest_empty_level_over_the_conduction_edge": 0.07}}, "r²SCAN_other_forms": [{"repeat_in_coincidence_cells": 1, "boundary_energy_J_m2": 0.739, "excess_volume_A3_per_A2": 0.13}, {"repeat_in_coincidence_cells": 1, "boundary_energy_J_m2": 0.774, "excess_volume_A3_per_A2": 0.08}], "r²SCAN_structure": {"about": "The relaxed bicrystal, in Cartesian Å. One boundary lies at z = 16.05, and the other at about 0.", "cell": [[5.444, 0.0, 0.0], [0.0, 19.248, 0.0], [0.0, 0.0, 32.1]], "atoms": ["Si 1.17 0.17 0.31", "Si 1.55 9.80 0.31", "Si 3.07 15.98 0.69", "Si 5.10 6.35 0.69", "Si 1.32 14.25 0.74", "Si 1.40 4.62 0.74", "Si 3.39 11.02 1.24", "Si 4.78 1.40 1.24", "Si 0.55 8.28 1.76", "Si 2.17 17.90 1.76", "Si 4.90 15.23 1.97", "Si 3.27 5.60 1.97", "Si 2.17 12.68 2.34", "Si 0.56 3.06 2.34", "Si 4.64 9.84 2.85", "Si 3.52 0.22 2.85", "Si 0.68 16.83 3.21", "Si 2.04 7.21 3.21", "Si 4.62 4.48 3.58", "Si 3.55 14.10 3.58", "Si 2.02 1.82 3.83", "Si 0.70 11.44 3.83", "Si 3.34 8.73 4.42", "Si 4.82 18.35 4.42", "Si 0.61 6.03 4.69", "Si 2.11 15.65 4.69", "Si 3.33 3.30 5.13", "Si 4.83 12.92 5.13", "Si 0.74 0.67 5.48", "Si 1.99 10.30 5.48", "Si 3.44 17.19 5.89", "Si 4.73 7.57 5.89", "Si 0.75 14.50 6.24", "Si 1.97 4.88 6.24", "Si 3.42 11.78 6.64", "Si 4.75 2.16 6.64", "Si 2.09 18.74 7.03", "Si 0.63 9.12 7.03", "Si 3.35 6.42 7.41", "Si 4.82 16.05 7.41", "Si 2.09 13.35 7.78", "Si 0.63 3.73 7.78", "Si 3.43 1.01 8.22", "Si 4.74 10.63 8.22", "Si 1.97 7.95 8.58", "Si 0.76 17.57 8.58", "Si 4.72 5.27 8.94", "Si 3.45 14.89 8.94", "Si 2.02 2.59 9.30", "Si 0.70 12.21 9.30", "Si 4.83 19.10 9.73", "Si 3.33 9.47 9.73", "Si 2.10 16.39 10.16", "Si 0.63 6.76 10.16", "Si 4.84 13.78 10.46", "Si 3.33 4.16 10.46", "Si 2.03 11.08 10.86", "Si 0.69 1.46 10.86", "Si 3.56 17.85 11.27", "Si 4.61 8.23 11.27", "Si 1.98 5.62 11.77", "Si 0.74 15.24 11.77", "Si 4.71 3.06 11.97", "Si 3.46 12.68 11.97", "Si 0.54 9.84 12.19", "Si 2.18 0.21 12.19", "Si 4.85 16.76 13.01", "Si 3.32 7.14 13.01", "Si 2.13 14.11 13.33", "Si 0.59 4.49 13.33", "Si 3.39 1.78 13.41", "Si 4.78 11.41 13.41", "Si 1.80 8.80 13.81", "Si 0.92 18.43 13.81", "Si 1.57 2.74 14.62", "Si 1.15 12.36 14.62", "Si 2.92 10.67 14.64", "Si 5.24 1.04 14.64", "Si 3.39 15.68 14.68", "Si 4.77 6.05 14.68", "Si 2.35 17.65 15.55", "Si 0.38 8.03 15.55", "Si 4.27 19.08 16.36", "Si 3.90 9.45 16.36", "Si 0.34 12.89 16.74", "Si 2.38 3.27 16.74", "Si 4.04 14.62 16.79", "Si 4.12 5.00 16.79", "Si 0.67 17.85 17.29", "Si 2.05 8.23 17.29", "Si 4.89 10.97 17.81", "Si 3.28 1.34 17.81", "Si 0.54 4.02 18.02", "Si 2.18 13.65 18.02", "Si 3.28 6.57 18.39", "Si 4.89 16.19 18.39", "Si 0.80 9.41 18.90", "Si 1.92 19.03 18.90", "Si 4.76 2.42 19.26", "Si 3.41 12.04 19.26", "Si 0.83 14.77 19.63", "Si 1.89 5.14 19.63", "Si 3.42 17.43 19.88", "Si 4.75 7.81 19.88", "Si 2.10 10.52 20.47", "Si 0.62 0.89 20.47", "Si 4.84 13.22 20.74", "Si 3.33 3.60 20.74", "Si 2.11 15.95 21.18", "Si 0.61 6.32 21.18", "Si 4.71 18.58 21.53", "Si 3.46 8.95 21.53", "Si 2.01 2.05 21.94", "Si 0.71 11.68 21.94", "Si 4.70 4.75 22.29", "Si 3.47 14.37 22.29", "Si 2.03 7.47 22.69", "Si 0.69 17.09 22.69", "Si 3.36 0.50 23.08", "Si 4.81 10.13 23.08", "Si 2.10 12.83 23.46", "Si 0.63 3.20 23.46", "Si 3.35 5.90 23.83", "Si 4.82 15.52 23.83", "Si 2.02 18.24 24.27", "Si 0.71 8.62 24.27", "Si 3.48 11.30 24.63", "Si 4.69 1.67 24.63", "Si 0.73 13.98 24.99", "Si 1.99 4.36 24.99", "Si 3.42 16.66 25.35", "Si 4.74 7.04 25.35", "Si 0.61 0.15 25.78", "Si 2.11 9.78 25.78", "Si 3.35 2.86 26.21", "Si 4.82 12.48 26.21", "Si 0.61 5.47 26.51", "Si 2.11 15.09 26.51", "Si 3.41 8.17 26.91", "Si 4.76 17.79 26.91", "Si 1.88 1.39 27.32", "Si 0.84 11.02 27.32", "Si 4.71 4.01 27.82", "Si 3.46 13.63 27.82", "Si 1.98 6.57 28.02", "Si 0.74 16.19 28.02", "Si 3.26 19.04 28.24", "Si 4.91 9.41 28.24", "Si 2.13 12.11 29.06", "Si 0.59 2.49 29.06", "Si 4.86 14.76 29.38", "Si 3.31 5.14 29.38", "Si 2.05 17.46 29.46", "Si 0.67 7.84 29.46", "Si 4.53 0.82 29.86", "Si 3.64 10.44 29.86", "Si 4.29 6.89 30.67", "Si 3.87 16.51 30.67", "Si 0.20 18.21 30.69", "Si 2.52 8.58 30.69", "Si 0.67 13.19 30.73", "Si 2.05 3.57 30.73", "Si 3.10 1.59 31.60", "Si 5.07 11.22 31.60"]}, "notes_on_the_results": {"doubts": ["The boundaries' dipoles leave a field in the grains, of about 0.1 V across one, which shifts this cell's levels.", "In r²SCAN, HSE06 and PBEsol the cleaved cell is spin-polarised."]}, "run_times": ["search for the boundary's low forms, on Tersoff's potential for silicon (in LAMMPS) and the learned potential PET-MAD, 2 runs: 1,630 to 2,130 s each on 16 vCPUs (AMD EPYC).", "search for the boundary's low forms, on Kumagai's potential for silicon (in LAMMPS) and the learned potential PET-MAD, 2 runs: 1,597 to 2,173 s each on 16 vCPUs (AMD EPYC).", "r²SCAN relaxation of the bulk, in our DFT code (2 atoms): 4 s on 16 vCPUs (AMD EPYC).", "r²SCAN relaxation of one form of the boundary, with single points of it and of the perfect crystal, in our DFT code, 3 runs (164 to 168 atoms): 139 to 162 s each on 16 vCPUs (Intel Xeon).", "r²SCAN single points of the bicrystal and the perfect crystal, in our DFT code, 2 runs (164 atoms): 216 to 293 s each on 16 vCPUs (AMD EPYC 9755, Intel Xeon).", "search for the weakest cut, on the learned potential PET-MAD (164 atoms): 169 s on 16 vCPUs (AMD EPYC).", "r²SCAN relaxation and single point of the cleaved cell, in our DFT code (164 atoms): 1,706 s on 32 vCPUs (AMD EPYC 9755).", "HSE06 relaxation of the bulk, in our DFT code (2 atoms): 17 s on 16 vCPUs (AMD EPYC).", "HSE06 single points of the bicrystal and the perfect crystal, in our DFT code (164 atoms): 33 s on one H100.", "HSE06 single point of the cleaved cell, in our DFT code (164 atoms): 43 s on one H100.", "PBEsol relaxation of the bulk, in our DFT code (2 atoms): 4 s on 16 vCPUs (AMD EPYC).", "PBEsol single points of the bicrystal and the perfect crystal, in our DFT code (164 atoms): 297 s on 16 vCPUs (Intel Xeon).", "PBEsol single point of the cleaved cell, in our DFT code (164 atoms): 558 s on 32 vCPUs (Intel Xeon).", "r²SCAN single points of the bicrystal and the perfect crystal, in our DFT code (168 atoms): 135 s on 32 vCPUs (Intel Xeon).", "search for the perfect crystal's weakest flat cut, on the learned potential PET-MAD (74 atoms): 32 s on 8 vCPUs (AMD EPYC).", "r²SCAN relaxation and single point of the cleaved cell, in our DFT code (74 atoms): 553 s on 16 vCPUs (Intel Xeon)."]}